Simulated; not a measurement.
{"capacitor": "A film of wurtzite Al₀.₆₇Sc₀.₃₃N (0001), 8 cation planes thick, at the polar bulk's lattice, between Rh-ended RhAl(001) electrodes, polarised upwards, with one N moved from the film's outermost layer into the electrode at the bottom face", "model": "It's a periodic stack at 0 K, which starts as one domain with abrupt, coherent interfaces, though the search may move their outermost anions. One slab of the electrode joins the film's top to the next image's bottom, which shorts the capacitor. The cell's area is 82.9 Å², each plane has 9 of the film's cations, and the electrodes are strained onto it. The alloy is one ordered arrangement, with the same composition in every layer, and its rarer cations in zigzag chains of neighbours across the film, so its gap can differ from a random alloy's. Unless a change is named, the film starts stoichiometric, in whole bilayers. Polarisation is counted from the flat, layered form's, so it points to the metal-polar face.", "method": "Plane-wave PAW DFT in VASP 6.6.1 at 520 eV, with 3 irreducible k-points, Gaussian smearing of 0.15 eV and no spin. For each face the learned potential PET-MAD proposed structures, from a basin-hopping search of the registry and the outermost atoms' places, at one orientation of the electrode. Where it found several low ones, they were ranked by three DFT steps each, in a film of 6 cation planes whose middle was held as in the bulk. The whole stack's atoms and its third cell vector were then relaxed in r²SCAN+rVV10, with PET-MAD proposing the steps. Every other method is a single point on that structure. In that relaxed stack PET-MAD tried 9 anions to take and 24 places for the atom. After three DFT steps its best starts had 0.02 eV and 0.00 eV over the one that was relaxed in r²SCAN+rVV10, as a neutral cell. The defect repeats every 83 Å² (1.2×10¹⁴ cm⁻²), with its nearest image 5.6 Å away. A defect can trade electrons with the electrodes, and a charged one is then a sheet of charge, which can cost more than a dilute one would. No atom enters or leaves the cell. Where atoms took each other's sites, the defect is given where it ended. The emptied site is carried with the cation planes beside it. The bands' shifts are those of the electrostatic potential at the cations. A barrier is the distance from the Fermi level to the film's band edge, extrapolated to its outermost cations along the straight line of the electrostatic potential at its middle's atoms, whose slope is the field. In a polar (001) fluorite that line is fitted with a tail from each face, which falls to 31% a plane, so its field is the one that the middle would have without the faces' distortions. r²SCAN+rVV10's edges are those of a crystal that repeats the film's middle, on a Γ-centred mesh and without spin–orbit coupling. A layer's offset is null where it lacks a fifth or more of the bulk's anions.", "known_errors": "These energies have no measured values to be checked against. Faces of nearly the same energy can have very different barriers, and the search can miss a lower one. Between HfO₂, Hf₀.₅Zr₀.₅O₂ and ZrO₂ on one electrode, beyond the usual shift between those films, 30% of the barriers differed by over 0.25 eV (14% of their mean), and the worst by 2.5 eV, which can reverse the change on switching. So such a difference may come from the face that was found, and not from the film or electrode.", "numerical_checks": "The relaxation took 4 DFT points, and left a largest force of 0.028 eV/Å. A single point with spin ended with no moment over 0.05 µB.", "doubts": ["The electrode is strained by up to 5.3%."], "the_film's_bulk": {"lattice": "stress-free", "atoms_in_its_cell": 12, "that_cell's_r²SCAN+rVV10_edges_A": [5.636, 5.657, 4.96], "angles_deg": [90.0, 90.0, 119.9], "gaps_eV": {"r²SCAN+rVV10": 3.28, "PBEsol": 2.8, "LDA": 2.75, "RPBE": 2.94, "TASK": 3.93, "HSE06": 4.2}, "the_polar_phase's_r²SCAN+rVV10_polarisation_across_the_film_uC_per_cm2": 106.3, "its_PBEsol_optical_permittivity": 5.7}, "the_electrodes": {"crystal": "CsCl-type RhAl", "face": "Rh-ended RhAl(001)", "r²SCAN+rVV10_bulk_a_b_c_A": [2.975, 2.975, 2.975], "principal_strains_to_fit_the_film_percent": [-1.1, -5.3], "atomic_planes": 7, "atoms_in_its_first_plane": {"Rh": 10}}, "energy_to_make_it_eV": {"r²SCAN+rVV10": 3.79, "PBEsol": 3.27, "LDA": 3.25, "RPBE": 3.53, "the_methods_agree_in_sign": "yes", "PBEsol_on_a_finer_k-mesh": 3.3}, "without_the_defect": {"outcome": "It stays polar, with 94% of the bulk's polarisation across its middle.", "r²SCAN+rVV10_barriers_at_the_bottom_and_top_eV": {"for_electrons": [1.86, 0.92], "for_holes": [1.19, 2.13]}, "r²SCAN+rVV10_upward_field_MV_per_cm": -5.4}, "r²SCAN+rVV10_surroundings": {"the_emptied_site": {"height_above_the_bottom_cation_plane_A": -0.5, "its_nearest_atoms_before_A": "Al 1.86; Al 1.87; Rh 2.10; Sc 2.10; Rh 2.91; N 2.96; N 3.00", "and_after_A": "Al 1.82; Rh 1.82; Al 1.89; Sc 2.08; N 2.79; N 2.87; Al 2.98; Rh 2.98"}, "the_moved_or_added_atom": {"height_above_the_bottom_cation_plane_A": -3.73, "its_nearest_atoms_A": "Al 1.91; Al 1.91; Rh 2.01; Rh 2.04; Al 2.11; Al 2.12; Rh 2.98", "Bader_charge_e": -1.94, "depth_past_the_electrode's_first_plane_of_metal_A": 1.37}, "electrons_that_the_electrode's_own_atoms_gain_at_the_bottom_and_top_by_Bader": [-0.54, -0.05], "cation_planes_from_the_bottom": {"height_A": [0.0, 2.46, 4.92, 7.39, 9.86, 12.33, 14.78, 17.26], "cations'_offset_above_their_layer's_anions_A": [0.37, 0.47, 0.47, 0.47, 0.47, 0.47, 0.46, 0.49], "that_offset_in_the_bulk_A": [0.5, 0.5, 0.5, 0.5, 0.5, 0.5, 0.5, 0.5], "states_at_the_Fermi_level_per_eV_and_cation": [0.03, 0.004, 0.00044, 0.00012, 0.00036, 0.0018, 0.014, 0.037], "cations'_mean_Bader_charge_e": [2.15, 2.23, 2.23, 2.22, 2.23, 2.22, 2.22, 2.14], "that_offset_without_the_defect_A": [0.43, 0.47, 0.47, 0.47, 0.47, 0.47, 0.46, 0.5], "the_defect's_shift_of_the_bands_against_the_Fermi_level_eV": [-0.29, -0.1, -0.06, -0.06, -0.07, -0.06, -0.06, -0.04]}}, "r²SCAN+rVV10_structure": {"formula": "Sc24N72Al78Rh40", "cell_A": [[5.636, 0.0, 0.0], [-2.818, 14.715, 0.0], [-1.364, -6.863, 30.774]], "only_these_atoms_are_printed": "those within 4.5 Å of the defect", "the_emptied_site_x_y_z_A": [1.77, 3.13, -0.5], "atoms_x_y_z_A": "Al 3.09 9.66 -7.07; Al 0.24 9.66 -7.06; Al 3.09 12.66 -7.04; Al 0.24 12.66 -7.03; Rh 1.67 11.13 -5.76; Rh -1.15 11.14 -5.52; Rh 1.67 14.11 -5.48; Rh 1.67 8.26 -5.45; Rh -1.15 14.08 -5.43; Al 0.26 12.60 -3.87; Al 3.06 0.86 -3.85; Al 0.30 9.73 -3.85; Al 3.06 9.74 -3.84; Al 3.10 12.61 -3.83; Al 0.26 3.79 -3.82; Al 0.29 0.85 -3.82; Al 3.05 3.80 -3.77; N 1.69 11.34 -3.73; Rh -1.13 8.20 -2.52; Rh 1.68 8.05 -2.47; Rh 4.49 2.26 -2.47; Rh 1.68 14.04 -2.46; Rh 1.64 5.38 -2.45; Rh 4.52 5.25 -2.44; Rh -1.09 14.17 -2.38; Rh -1.10 11.17 -2.38; Rh 1.64 2.46 -2.18; Rh 1.70 10.59 -1.86; N 1.77 6.73 -0.65; N 1.82 13.00 -0.55; N 4.57 1.85 -0.48; N -1.01 11.57 -0.38; N -0.83 5.00 -0.26; N -0.80 14.65 -0.23; Al 0.00 3.32 -0.14; Sc 2.77 4.92 -0.11; Al 2.80 1.61 -0.07; Sc 5.60 0.07 -0.06; Al 0.00 6.65 0.00; Al 0.06 13.02 0.05; Sc -0.07 9.80 0.07; N 2.03 9.90 0.10; Al 2.88 11.61 0.18; N 0.15 3.19 1.78; N 2.90 1.87 1.82; N 2.68 4.95 2.07; N 5.51 0.09 2.15; Sc -0.85 4.97 2.31; Sc 1.97 0.05 2.36; Al 4.70 1.78 2.42; Al 1.87 3.28 2.48"}, "run_times": ["r²SCAN+rVV10 relaxation of the film's bulk crystal in VASP (12 atoms): 1,844 s on 32 vCPUs (AMD EPYC).", "r²SCAN+rVV10, PBEsol, LDA, RPBE, TASK band edges of the film's bulk crystal in VASP (12 atoms): 82 s on 32 vCPUs (Intel Xeon).", "HSE06 band edges of the film's bulk crystal in VASP (12 atoms): 927 s on 32 vCPUs (AMD EPYC).", "r²SCAN+rVV10 Berry phases and PBEsol optical permittivity of the film's bulk crystal in VASP (12 atoms): 672 s on 32 vCPUs (AMD EPYC).", "r²SCAN+rVV10 relaxation of an electrode's bulk crystal in VASP (2 atoms): 98 s on 16 vCPUs (AMD EPYC).", "search for an interface's structure with the learned potential PET-MAD, 2 runs (142 atoms): 672 to 872 s each on 32 vCPUs (Intel Xeon).", "first relaxation of a capacitor with the learned potential PET-MAD, 3 runs (178 to 214 atoms): 17 to 20 s each on 8 vCPUs (AMD EPYC).", "r²SCAN+rVV10 relaxation of a capacitor in VASP, with steps from PET-MAD, 6 runs (178 to 214 atoms): 2,508 to 7,315 s each on 32 vCPUs (AMD EPYC, Intel Xeon).", "search for a defect's site with the learned potential PET-MAD (214 atoms): 478 s on 32 vCPUs (Intel Xeon).", "r²SCAN+rVV10 single point of a capacitor in VASP, with Bader charges by critic2, 2 runs (214 atoms): 2,117 to 2,176 s each on 32 vCPUs (AMD EPYC, Intel Xeon).", "PBEsol, LDA, RPBE single points of a capacitor in VASP, 2 runs (214 atoms): 2,203 to 2,593 s each on 32 vCPUs (Intel Xeon).", "PBEsol single point of a capacitor in VASP, 2 runs (214 atoms): 1,282 to 1,749 s each on 32 vCPUs (AMD EPYC).", "r²SCAN+rVV10 single point of a capacitor with spin in VASP, 2 runs (214 atoms): 3,898 to 3,951 s each on 32 vCPUs (AMD EPYC).", "TASK single point of a capacitor in VASP (214 atoms): 2,832 s on 32 vCPUs (AMD EPYC).", "r²SCAN+rVV10 band edges and Berry phase of a crystal that repeats the film's middle in VASP (12 atoms): 87 s on 32 vCPUs (Intel Xeon)."]}